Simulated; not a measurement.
{"material": "F-43m AlP(100) on I-4 ZnGa₂Se₄(100)", "family": "junctions of semiconductors and insulators", "design": {"substrate": "ZnGa2Se4", "film": "AlP", "fit": 1}, "method": "One abrupt interface between two stoichiometric slabs in vacuum, at 0 K, with the film strained to the substrate. Indices are on the axes of each space group's standard setting. Each crystal was relaxed beforehand in r²SCAN+rVV10 in VASP. The learned potential PET-MAD ranked its faces and endings, and with D3 chose the arrangement, and but for magnetic metals and some other magnets set the film's thinning and inner displacements and each slab's far face, which DFT holds as they are. r²SCAN+rVV10 in our DFT code (PAW, 480 eV, dipole correction) relaxed up to 6 Å on each side of the interface, and the same atoms of each slab alone, for up to three pairs of endings. The values are those of the pair with the highest work of separation less the cost of its two cuts, which is the potential's less what the bare slabs gain in DFT. That pair's bare film is then compared, by its shape, with a table, made once beforehand, of the substrates that this library's calculations relaxed for the same cut of its face. Here the most like of them lies clearly above the lowest in a cell that tiles this one, of those with no more paired anions. So the film is also started from that lowest slab, strained to fit, and relaxed and run in the same way as the search's. It ends 0.33 J/m² lower, so the work of separation, the film's bare levels and the dipole are that film's. The field that carries the film's band edges to the interface in the joined cell is still fitted with the search's own film. Band edges are those of the unstrained bulk crystals in HSE06, plus any spin–orbit shift, lined up by the atoms' potentials in each slab's middle, and followed to the interface along any field there. The spin–orbit shifts of ZnGa₂Se₄ are from r²SCAN in VASP.", "check_against_measurements": {"summary": "The valence offsets were compared with published measurements on 103 pairs, whatever face was measured, and the conduction offsets on 40, many of them derived from measured gaps. They were 0.91 and 0.93 eV off (root mean square). Half of the valence offsets were within 0.38 eV, but 19 missed by over 1 eV, and the worst by 3.9 eV. Sorted afterwards, those with a face that is said to be made neutral by a partly filled plane, or with a warning of a field, did no better than predicting no change, and those with a gap of over 6 eV were about 1.2 eV off. The work and the dipole are unchecked. About a fifth of the library was added after this comparison: most of its magnets, ordered alloys and semimetals, every crystal of over 24 atoms, and those with Pr, Nd or a noble gas.", "properties": {"valence offset": {"bar": "missed, with a mean error in a change of 0.92 eV, against a bar of 0.35 and 1.76 for predicting no change", "least_change_taken_as_resolved": "0.95 eV"}, "conduction offset": {"bar": "missed, with a mean error in a change of 0.70 eV, against a bar of 0.35 and 1.42 for predicting no change", "least_change_taken_as_resolved": "0.95 eV"}}}, "known_limit": "Our DFT code often warns that a k-mesh, which is shifted off Γ, lacks the crystal's symmetry. For 107 bulk crystals with that warning, the HSE06 gaps were within 0.1 eV of VASP's. Its effect on the slabs is untested.", "warnings": ["Nothing tests how far the two crystals would react in time, or whether this interface could be grown. Other faces, endings or oxygen contents can give very different values."], "caution": "Some of these results are doubtful; see the notes after them.", "substrate": {"formula": "ZnGa2Se4", "space_group": "I-4", "lattice_lengths_A": [5.533, 5.533, 10.876], "face": "(100)", "cells_in_the_ending": 1, "outer_planes_before_relaxing": "Se₂, ZnGa₂ at 1.5 Å, Se₄ at 2.9 Å (the cut goes through a plane of Se₄, and leaves it partly filled, with Se₂)", "on_the_relaxed_bare_face": "each element's outermost atom lies at a depth of 0.0 Å for Se, 1.3 Å for Ga and 1.8 Å for Zn", "hse06_gap_eV": 2.43, "r2scan_rvv10_gap_without_spin_orbit_coupling_eV": 2.05, "spin_orbit_coupling_included": true, "bare_ionisation_energy_eV": 6.77, "bare_electron_affinity_eV": 4.34}, "film": {"formula": "AlP", "space_group": "F-43m", "lattice_lengths_A": [5.464, 5.464, 5.464], "face": "(100)", "cells_in_the_ending": 2, "outer_planes_before_relaxing": "P, Al₂ at 1.4 Å, P₂ at 2.7 Å", "on_the_relaxed_bare_face": "each element's outermost atom lies at a depth of 0.0 Å for P and 1.3 Å for Al", "note": "The lattice lengths are the unstrained crystal's, and the bare levels the strained film's.", "hse06_gap_eV": 2.27, "r2scan_rvv10_gap_without_spin_orbit_coupling_eV": 1.86, "spin_orbit_coupling_included": false, "bare_ionisation_energy_eV": null, "bare_electron_affinity_eV": null}, "fit": "4 cells of AlP(100) on 1 of ZnGa₂Se₄(100), with [010] along [010], in 60.2 Å² and 105 atoms; the film is strained by +1.3% and −0.5% in the plane and −0.3% along its normal", "values": {"valence_offset_eV": -0.35, "conduction_offset_eV": -0.51, "work_of_separation_J_per_m2": 2.17, "shortest_distance_across_A": 2.27, "interface_dipole_eV": null, "alignment": "staggered (type II), with the lower conduction edge in AlP and the higher valence edge in ZnGa₂Se₄"}, "standard_errors": {}, "definitions": {"valence_offset_eV": "The film's valence edge less the substrate's.", "conduction_offset_eV": "The film's conduction edge less the substrate's.", "work_of_separation_J_per_m2": "The energy to part the interface into two relaxed slabs, with the film still strained.", "shortest_distance_across_A": "The shortest distance between an atom of the substrate and one of the film.", "interface_dipole_eV": "How far joining raises the film's levels against the substrate's, from where a common vacuum level puts them."}, "search": ["the learned potential PET-MAD, with D3's dispersion, relaxed 32 placings of 2 pairs of endings, and has a work of separation of 2.40 J/m² for this one, against its own bare slabs", "ZnGa₂Se₄ ends, before relaxing and in one cell of its face, in Se₂, ZnGa₂ at 1.5 Å, Se₄ at 2.9 Å (the cut goes through a plane of Se₄, and leaves it partly filled, with Se₂)", "AlP(100) is made neutral by a partly filled outer plane, and ends, before relaxing and in 2 cells of its face, in P, Al₂ at 1.4 Å, P₂ at 2.7 Å"], "other_endings": null, "bonding": "shortest distance across 2.27 Å (P–Ga, the film's atom first); contacts within 1.17 times their covalent radii and 0.7 Å of both atoms' shortest: P–Ga 3.3 per nm² at 2.27–2.31 Å, P–Zn 1.7 per nm² at 2.35 Å, Al–Se 6.6 per nm² at 2.39–2.52 Å", "structure": {"cell_A": [[5.533, 0.0, 0.0], [0.0, 10.876, 0.0], [0.0, 0.0, 53.76]], "symbols": "Se Se Zn Ga Ga Se Se Se Se Zn Ga Ga Se Se Se Se Zn Ga Ga Se Se Se Se Zn Ga Ga Se Se Se Se Zn Ga Ga Se Se Se Se Zn Ga Ga Se Se Se Se Zn Ga Ga Se Se P Al Al P P Al Al P P Al Al P P Al Al P P Al Al P P Al Al P P Al Al P P Al Al P P Al Al P P Al Al P P Al Al P P Al Al P P Al Al P P Al Al P", "substrate_atoms": 49, "positions_from_the_learned_potential_A": [[1.45, 1.27, 7.45], [4.11, 4.16, 7.55], [0.33, 0.43, 9.29], [5.2, 5.01, 9.38], [2.74, 2.65, 8.8], [4.11, 6.92, 10.32], [1.46, 9.43, 10.36], [1.4, 3.94, 10.51], [4.12, 1.5, 10.52], [2.76, 5.48, 11.83], [2.79, 10.86, 11.81], [0.01, 8.17, 11.83], [1.34, 1.43, 13.13], [4.23, 4.01, 13.16], [4.06, 9.43, 13.27], [1.44, 6.89, 13.3], [0.0, 0.0, 14.6], [0.0, 5.44, 14.6], [2.77, 2.72, 14.6], [4.1, 6.89, 15.89], [1.47, 9.43, 15.92], [1.29, 3.99, 16.03], [4.2, 1.45, 16.07], [2.77, 5.44, 17.36], [2.77, 0.0, 17.36], [0.0, 8.16, 17.36], [1.33, 1.45, 18.66], [4.24, 3.99, 18.69], [4.06, 9.43, 18.8], [1.44, 6.89, 18.83], [0.0, 0.0, 20.13], [0.0, 5.44, 20.13], [2.77, 2.72, 20.13], [4.09, 6.87, 21.43], [1.47, 9.43, 21.45], [1.29, 3.98, 21.56], [4.21, 1.45, 21.59], [2.74, 5.43, 22.9], [2.78, 10.87, 22.89], [0.0, 8.15, 22.89], [1.35, 1.45, 24.19], [4.25, 4.0, 24.22], [4.08, 9.43, 24.32], [1.41, 6.87, 24.37], [0.02, 0.01, 25.67], [5.32, 5.61, 25.67], [2.89, 2.61, 25.63], [1.39, 4.1, 27.01], [1.47, 9.43, 26.98], [4.14, 9.47, 46.31], [3.14, 5.07, 44.62], [5.2, 8.49, 44.62], [1.4, 9.5, 43.36], [4.17, 6.78, 43.35], [0.04, 0.01, 41.98], [2.76, 8.12, 41.98], [4.16, 9.5, 40.64], [1.4, 6.79, 40.61], [2.78, 10.87, 39.27], [0.02, 8.15, 39.27], [1.4, 9.51, 37.91], [4.17, 6.79, 37.91], [0.02, 5.43, 36.55], [2.78, 8.15, 36.55], [4.17, 9.51, 35.19], [1.4, 6.79, 35.19], [2.78, 10.87, 33.83], [0.02, 8.15, 33.83], [1.4, 9.51, 32.47], [4.17, 6.79, 32.47], [0.0, 10.86, 31.12], [2.78, 8.15, 31.11], [4.16, 9.5, 29.75], [1.4, 6.8, 29.75], [2.9, 5.55, 28.41], [5.51, 8.11, 28.36], [4.04, 6.95, 26.97], [4.14, 4.03, 46.31], [3.14, 10.51, 44.62], [5.2, 3.05, 44.62], [1.4, 4.07, 43.36], [4.17, 1.34, 43.35], [0.04, 5.44, 41.98], [2.76, 2.69, 41.98], [4.16, 4.06, 40.64], [1.4, 1.35, 40.61], [2.78, 5.43, 39.27], [0.02, 2.71, 39.27], [1.4, 4.07, 37.91], [4.17, 1.35, 37.91], [0.02, 10.87, 36.55], [2.78, 2.71, 36.55], [4.17, 4.07, 35.19], [1.4, 1.35, 35.19], [2.78, 5.43, 33.83], [0.02, 2.71, 33.83], [1.4, 4.07, 32.47], [4.16, 1.35, 32.47], [0.03, 5.44, 31.11], [2.78, 2.71, 31.12], [4.16, 4.08, 29.76], [1.39, 1.35, 29.76], [2.76, 10.85, 28.41], [5.49, 2.66, 28.45], [4.17, 1.31, 27.05]], "relaxed_positions_A": [[1.45, 1.27, 7.45], [4.11, 4.16, 7.55], [0.33, 0.43, 9.29], [5.2, 5.01, 9.38], [2.74, 2.65, 8.8], [4.11, 6.92, 10.32], [1.46, 9.43, 10.36], [1.4, 3.94, 10.51], [4.12, 1.5, 10.52], [2.76, 5.48, 11.83], [2.79, 10.86, 11.81], [0.01, 8.17, 11.83], [1.34, 1.43, 13.13], [4.23, 4.01, 13.16], [4.06, 9.43, 13.27], [1.44, 6.89, 13.3], [0.0, 0.0, 14.6], [0.0, 5.44, 14.6], [2.77, 2.72, 14.6], [4.1, 6.89, 15.89], [1.47, 9.43, 15.92], [1.29, 3.99, 16.03], [4.2, 1.45, 16.07], [2.77, 5.44, 17.36], [2.77, 0.0, 17.36], [0.0, 8.16, 17.36], [1.33, 1.45, 18.66], [4.24, 3.99, 18.69], [4.06, 9.43, 18.8], [1.44, 6.89, 18.83], [0.0, 0.0, 20.13], [0.0, 5.44, 20.13], [2.77, 2.72, 20.13], [4.09, 6.88, 21.42], [1.47, 9.43, 21.45], [1.29, 3.98, 21.56], [4.21, 1.45, 21.6], [2.74, 5.43, 22.89], [2.78, 10.86, 22.88], [0.0, 8.16, 22.88], [1.36, 1.45, 24.19], [4.25, 4.0, 24.21], [4.08, 9.43, 24.32], [1.41, 6.88, 24.36], [0.02, 0.0, 25.67], [5.32, 5.62, 25.66], [2.9, 2.61, 25.62], [1.39, 4.09, 27.01], [1.47, 9.42, 26.97], [4.14, 9.47, 46.34], [3.14, 5.08, 44.65], [5.19, 8.5, 44.65], [1.39, 9.51, 43.39], [4.16, 6.78, 43.37], [0.04, 0.01, 42.0], [2.76, 8.13, 42.01], [4.16, 9.51, 40.67], [1.4, 6.79, 40.63], [2.78, 10.87, 39.3], [0.01, 8.15, 39.3], [1.4, 9.51, 37.94], [4.16, 6.79, 37.94], [0.01, 5.43, 36.58], [2.78, 8.15, 36.58], [4.16, 9.51, 35.21], [1.4, 6.79, 35.21], [2.78, 10.87, 33.85], [0.01, 8.15, 33.85], [1.4, 9.51, 32.49], [4.16, 6.79, 32.49], [0.0, 10.86, 31.12], [2.78, 8.16, 31.12], [4.17, 9.51, 29.76], [1.4, 6.8, 29.76], [2.9, 5.56, 28.41], [5.51, 8.11, 28.36], [4.04, 6.96, 26.97], [4.14, 4.04, 46.34], [3.14, 10.51, 44.65], [5.19, 3.06, 44.65], [1.39, 4.07, 43.39], [4.16, 1.35, 43.37], [0.04, 5.45, 42.0], [2.76, 2.69, 42.01], [4.16, 4.07, 40.67], [1.4, 1.35, 40.63], [2.78, 5.43, 39.3], [0.01, 2.71, 39.3], [1.4, 4.07, 37.94], [4.16, 1.35, 37.94], [0.01, 10.87, 36.58], [2.78, 2.71, 36.58], [4.16, 4.07, 35.21], [1.4, 1.35, 35.21], [2.78, 5.43, 33.85], [0.01, 2.71, 33.85], [1.4, 4.07, 32.49], [4.16, 1.36, 32.49], [0.03, 5.44, 31.13], [2.78, 2.72, 31.13], [4.16, 4.08, 29.77], [1.4, 1.35, 29.77], [2.76, 10.85, 28.4], [5.49, 2.66, 28.45], [4.17, 1.32, 27.05]], "largest_force_eV_per_A": 0.012}, "notes_on_the_results": {"warnings": ["ZnGa₂Se₄'s bare levels, and so the dipole, are those of its partly filled plane, and may be far from a real surface's. So may the line-up, where the crystals hardly bond.", "Alone, the slab of AlP has states deep in its gap, as a face that isn't fully reconstructed does. Its bare levels, the dipole and the work may therefore be far from a real surface's, and so may the line-up where the crystals hardly bond.", "The joined cell has rearranged, moving an atom of Se in ZnGa₂Se₄ by 4.0 Å, and another search could end elsewhere.", "The crystals have begun to react or mix, and the values include that. These atoms have lost at least half of their shortest bonds to their own crystal, and are bonded to the other: 1 Se of ZnGa₂Se₄ (from Ga to Al).", "Alone, the slab of AlP has rearranged, moving an atom of P by 4.2 Å. Its bare levels are that slab's, and the work is measured against it.", "The joined cell is the search's own, and wasn't started again from the lower bare film, so it may not be the lowest. A lower one would have a higher work, and could have another line-up and dipole.", "The comparison with measurements had each search's own bare slabs and joined cell, so it doesn't test a work that is found this way."], "why_null": "Values of bare_ionisation_energy_eV, bare_electron_affinity_eV, interface_dipole_eV and other_endings that aren't known to be sound are left out."}, "run_times": ["structure search with the learned potential PET-MAD and D3 (105 atoms): 253 s on 16 vCPUs (AMD EPYC).", "r²SCAN+rVV10 potentials and edges of a bulk crystal in our DFT code, 2 runs (2 to 7 atoms): 11 to 12 s each on 16 vCPUs (AMD EPYC).", "HSE06 band edges of a bulk crystal in our DFT code, 2 runs (2 to 7 atoms): 4 to 11 s each on 16 vCPUs (AMD EPYC).", "r²SCAN+rVV10 relaxation of a slab in our DFT code, 5 runs (49 to 105 atoms): 50 to 177 s each on 16 vCPUs (AMD EPYC, Intel Xeon).", "r²SCAN+rVV10 single point of a slab in our DFT code, 5 runs (49 to 105 atoms): 28 to 127 s each on 16 vCPUs (AMD EPYC, Intel Xeon).", "r²SCAN+rVV10 relaxation of the film that starts from the table's slab in our DFT code (56 atoms): 42 s on 16 vCPUs (Intel Xeon).", "r²SCAN+rVV10 single point of the film that starts from the table's slab in our DFT code (56 atoms): 51 s on 16 vCPUs (Intel Xeon).", "HSE06 band edges of ZnGa₂Se₄, at listed points and over the zone, in our DFT code (7 atoms): 16 s on 16 vCPUs (AMD EPYC).", "HSE06 band edges of AlP, at listed points and over the zone, in our DFT code (2 atoms): 7 s on 16 vCPUs (Intel Xeon)."]}